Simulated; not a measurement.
{"series": "Core-level shifts of the host's atoms around a guest on a site of As next to S on a site of As in zinc-blende GaAs", "what_changes": "the guest and the charge, and with them at times the shape or the kind of site", "about": "These values are gathered from the members' own records, and the series may have further members that aren't given here. A pair of members is compared in the methods that have both. The methods disagree on it if two put it in opposite orders, each by more than any stated margin, and it's otherwise too close to tell if one is within that margin. Signs are counted likewise. A percentage is null where the mean size is within the margin. Agreement between methods doesn't show that they're right.", "quantities": [{"quantity": "the Ga 2p shift of the defect's own Ga, or else of the one whose bonds it changes most, or if our count of bonds finds none, of the one within 5.5 Å that has the largest initial-state shift, against its own site in the perfect crystal (or, if it's on none, the mean of the sites), in eV", "methods_and_checks": ["Each is a ΔSCF shift in VASP, with a whole core hole, on r²SCAN's structure in a cell of 216 sites, and is positive for a higher binding energy. A small v is a vacancy. This method missed its lab check: r²SCAN's shifts of hosts' atoms were a mean 56% off those measured for the same bonds at surfaces, at interfaces and in films, mostly too large at charged defects and too small at neutral ones, and its shifts of guests were 89% off. That of Si–H in silicon had the wrong sign, and no metal's line was checked. With one k-point, atoms that should be alike beside a deep defect in silicon can differ in their places and shifts, and the most shifted of them is the one given. This host's narrow gap probably gives it the same error."], "members": [{"member": "C_As–S_As(0)", "note": "The Ga is on or near a site of its own, 2.0 Å from the nearest part of the defect, and has 1 C at 2.02 Å, 2 As at 2.49 Å and 1 S at 2.69 Å.", "r²SCAN": 0.3, "HSE06": 0.33, "PBEsol": 0.26}, {"member": "N_As–S_As(+1)", "note": "The Ga is on or near a site of its own, 2.0 Å from the nearest part of the defect, and has 1 N at 2.03 Å, 2 As at 2.48 Å and 1 S at 2.62 Å.", "r²SCAN": 0.92, "HSE06": 0.97, "PBEsol": 0.82}], "agreement": {"margin": 0.1, "all methods": {"on_each_member's_sign": {"agree": 2, "disagree": 0}, "on_each_pair's_order": {"agree": 1, "disagree": 0}}, "HSE06 against r²SCAN": {"on_each_member's_sign": {"agree": 2, "disagree": 0}, "on_each_pair's_order": {"agree": 1, "disagree": 0}, "mean_difference": 0.04, "mean_absolute_difference_as_percent_of_the_mean_size": 6.6, "mean_absolute_difference_in_changes_between_members_as_percent_of_their_mean_size": 3.2}, "PBEsol against r²SCAN": {"on_each_member's_sign": {"agree": 2, "disagree": 0}, "on_each_pair's_order": {"agree": 1, "disagree": 0}, "mean_difference": -0.07, "mean_absolute_difference_as_percent_of_the_mean_size": 11.5, "mean_absolute_difference_in_changes_between_members_as_percent_of_their_mean_size": 9.7}}}]}